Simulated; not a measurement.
{"formula": "FrTe3Se", "space_group": "P-1", "property": "Bader charges", "method": {"name": "r²SCAN+rVV10, with Bader's analysis of the density", "program": "our DFT code", "known_error": "In our tests on over 100 crystals, our DFT code's and VASP's mean charges of an element differed by 0.01 e in the median, and by about 0.3 e at most, in perchlorates, where our DFT code's match a calculation with all the electrons."}, "notes": ["Sites are numbered by element in the order of the structure's list, and are given only where an element's atoms differ by 0.05 e or more.", "A Bader charge is not an oxidation state: in a salt it's usually smaller, and in an alloy it also counts how the atoms share the space.", "Our own script averages the atoms' charges, and gives any maximum of the density on a bond between two like atoms of a non-metal or metalloid to those atoms.", "The values leave out spin–orbit coupling.", "The remaining notes are on the crystal's structure and ground state.", "Nearly all the compounds of Fr from which the hull is built are copies of like elements' compounds, so a missing competing phase is likelier than usual.", "Without spin–orbit coupling, a narrow gap in r²SCAN+rVV10 of a compound of Sb, Te, Hg or Tl can be too wide as well as too narrow."], "values": {"mean_charges_e": {"Fr": 0.8, "Te": -0.09, "Se": -0.53}, "charges_of_unlike_sites_e": {"Te1": -0.07, "Te2": 0.02, "Te3": -0.21}, "mean_basin_volumes_Å3": {"Fr": 43.6, "Te": 41.1, "Se": 34.8}}, "structure": {"cell": {"a": 6.78, "b": 7.873, "c": 8.254, "alpha": 86.77, "beta": 74.8, "gamma": 71.62}, "sites": [["Fr", "2i", 0.185, 0.2447, 0.2959], ["Te", "2i", 0.2242, 0.1002, 0.7975], ["Te", "2i", 0.2908, 0.5935, 0.9677], ["Te", "2i", 0.3959, 0.3713, 0.6667], ["Se", "2i", 0.1438, 0.7911, 0.2797]], "relaxed_in": "r²SCAN+rVV10", "starting_structure": "a guess, made by putting other elements into another crystal's structure, with its cell estimated from like compounds, by learned potentials and a fit to DFT's volumes"}, "ground_state": {"method": "r²SCAN+rVV10", "program": "our DFT code", "energy_above_hull_meV_per_atom": 37, "magnetic_order": "none"}, "run_times": {"this_property": ["Our DFT code, r²SCAN+rVV10 single point with Bader charges (10 atoms, 120 k-points): 50 s on 16 vCPUs (Intel Xeon)."]}}